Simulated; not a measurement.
{"material": "P2₁/c Ba₂TiO₄(10-1) on Fd-3m Si(110)", "family": "junctions of semiconductors and insulators", "design": {"substrate": "Si", "film": "Ba2TiO4", "fit": 1}, "method": "One abrupt interface between two stoichiometric slabs in vacuum, at 0 K, with the film strained to the substrate. Indices are on the axes of each space group's standard setting. Each crystal was relaxed beforehand in r²SCAN+rVV10 in VASP. The learned potential PET-MAD ranked its faces and endings, and with D3 chose the arrangement, and but for magnetic metals and some other magnets set the film's thinning and inner displacements and each slab's far face, which DFT holds as they are. r²SCAN+rVV10 in our DFT code (PAW, 480 eV, dipole correction) relaxed up to 6 Å on each side of the interface, and the same atoms of each slab alone, for up to three pairs of endings. The values are those of the pair with the highest work of separation less the cost of its two cuts, which is the potential's less what the bare slabs gain in DFT. Band edges are those of the unstrained bulk crystals in HSE06, plus any spin–orbit shift from r²SCAN in VASP, lined up by the atoms' potentials in each slab's middle, and followed to the interface along any field there.", "check_against_measurements": {"summary": "The valence offsets were compared with published measurements on 103 pairs, whatever face was measured, and the conduction offsets on 40, many of them derived from measured gaps. They were 0.91 and 0.93 eV off (root mean square). Half of the valence offsets were within 0.38 eV, but 19 missed by over 1 eV, and the worst by 3.9 eV. Sorted afterwards, those with a face that is said to be made neutral by a partly filled plane, or with a warning of a field, did no better than predicting no change, and those with a gap of over 6 eV were about 1.2 eV off. The work and the dipole are unchecked. About a fifth of the library was added after this comparison: most of its magnets, ordered alloys and semimetals, every crystal of over 24 atoms, and those with Pr, Nd or a noble gas.", "properties": {"valence offset": {"bar": "missed, with a mean error in a change of 0.92 eV, against a bar of 0.35 and 1.76 for predicting no change", "least_change_taken_as_resolved": "0.95 eV"}, "conduction offset": {"bar": "missed, with a mean error in a change of 0.70 eV, against a bar of 0.35 and 1.42 for predicting no change", "least_change_taken_as_resolved": "0.95 eV"}}}, "known_limit": "Our DFT code often warns that a k-mesh, which is shifted off Γ, lacks the crystal's symmetry. For 107 bulk crystals with that warning, the HSE06 gaps were within 0.1 eV of VASP's. Its effect on the slabs is untested.", "warnings": ["Only those faces of Ba₂TiO₄ that have small cells were tried, so it may have one of lower energy.", "Nothing tests how far the two crystals would react in time, or whether this interface could be grown. Other faces, endings or oxygen contents can give very different values."], "caution": "Some of these results are doubtful; see the notes after them.", "substrate": {"formula": "Si", "space_group": "Fd-3m", "lattice_lengths_A": [5.431, 5.431, 5.431], "face": "(110)", "cells_in_the_ending": 1, "outer_planes_before_relaxing": "Si₂, Si₂ at 1.9 Å", "hse06_gap_eV": 1.12, "r2scan_rvv10_gap_without_spin_orbit_coupling_eV": 0.72, "spin_orbit_coupling_included": false, "bare_ionisation_energy_eV": 5.53, "bare_electron_affinity_eV": 4.41}, "film": {"formula": "Ba2TiO4", "space_group": "P2_1/c", "lattice_lengths_A": [6.095, 7.654, 11.82], "face": "(10-1)", "cells_in_the_ending": 1, "outer_planes_before_relaxing": "O₂, O₂ at 1.2 Å, Ba₄Ti₂ at 1.5 Å, O₂ at 1.8 Å (the cut goes through a plane of O₄, and leaves it partly filled, with O₂)", "on_the_relaxed_bare_face": "each element's outermost atom lies at a depth of 0.0 Å for O, 0.5 Å for Ba and 1.2 Å for Ti", "note": "The lattice lengths are the unstrained crystal's, and the bare levels the strained film's.", "hse06_gap_eV": 5.76, "r2scan_rvv10_gap_without_spin_orbit_coupling_eV": 4.77, "spin_orbit_coupling_included": true, "bare_ionisation_energy_eV": 6.07, "bare_electron_affinity_eV": 0.31}, "fit": "1 cell of Ba₂TiO₄(10-1) on 4 of Si(110), with [010] along [1-10], in 83.4 Å² and 188 atoms; the film is strained by +3.5% and +0.4% in the plane and −1.5% along its normal", "values": {"valence_offset_eV": -3.53, "conduction_offset_eV": 1.11, "work_of_separation_J_per_m2": 1.68, "shortest_distance_across_A": 1.7, "interface_dipole_eV": -2.99, "alignment": "straddling (type I), with the lower conduction edge in Si and the higher valence edge in Si"}, "standard_errors": {}, "definitions": {"valence_offset_eV": "The film's valence edge less the substrate's.", "conduction_offset_eV": "The film's conduction edge less the substrate's.", "work_of_separation_J_per_m2": "The energy to part the interface into two relaxed slabs, with the film still strained.", "shortest_distance_across_A": "The shortest distance between an atom of the substrate and one of the film.", "interface_dipole_eV": "How far joining raises the film's levels against the substrate's, from where a common vacuum level puts them."}, "search": ["the learned potential PET-MAD, with D3's dispersion, relaxed 32 placings, and has a work of separation of 1.71 J/m² for this one", "Si ends, before relaxing and in one cell of its face, in Si₂, Si₂ at 1.9 Å", "Ba₂TiO₄ ends, before relaxing and in one cell of its face, in O₂, O₂ at 1.2 Å, Ba₄Ti₂ at 1.5 Å, O₂ at 1.8 Å (the cut goes through a plane of O₄, and leaves it partly filled, with O₂)", "the far face of Si, away from the interface, is capped with hydrogen, which the count of atoms includes"], "other_endings": [], "bonding": "shortest distance across 1.70 Å (O–Si, the film's atom first); contacts within 1.17 times their covalent radii and 0.7 Å of both atoms' shortest: O–Si 3.6 per nm² at 1.70–1.74 Å, Ba–Si 10.8 per nm² at 3.34–3.64 Å", "structure": {"cell_A": [[7.681, 0.0, 0.0], [0.0, 10.862, 0.0], [0.0, 0.0, 56.0]], "symbols": "Si Si Si Si Si Si Si Si Si Si Si Si Si Si Si Si Si Si Si Si Si Si Si Si H H Si Si Si Si Si Si Si Si Si Si Si Si Si Si Si Si Si Si Si Si Si Si Si Si H H Si Si Si Si Si Si Si Si Si Si Si Si Si Si Si Si Si Si Si Si Si Si Si Si H H Si Si Si Si Si Si Si Si Si Si Si Si Si Si Si Si Si Si Si Si Si Si Si Si H H O O O O Ba Ba Ti Ti Ba Ba O O O O O O O O Ba Ba Ti Ti Ba Ba O O O O O O O O Ba Ba Ti Ti Ba Ba O O O O O O O O Ba Ba Ti Ti Ba Ba O O O O O O O O Ba Ba Ti Ti Ba Ba O O O O O O O O Ba Ba Ti Ti Ba Ba O O O O", "substrate_atoms": 104, "positions_from_the_learned_potential_A": [[0.01, 1.35, 8.6], [1.93, 0.02, 8.6], [1.93, 4.08, 10.49], [0.01, 2.72, 10.5], [0.0, 1.36, 12.41], [1.92, 0.0, 12.41], [1.92, 4.07, 14.32], [0.0, 2.72, 14.32], [0.0, 1.36, 16.24], [1.92, 0.0, 16.24], [1.92, 4.07, 18.16], [0.0, 2.72, 18.16], [0.0, 1.36, 20.08], [1.92, 0.0, 20.08], [1.92, 4.07, 22.0], [0.0, 2.72, 22.0], [0.0, 1.36, 23.92], [1.92, 0.0, 23.92], [1.92, 4.07, 25.86], [7.68, 2.72, 25.85], [7.65, 1.43, 27.83], [1.89, 0.06, 27.72], [1.96, 3.86, 29.68], [7.57, 2.67, 29.85], [0.01, 2.22, 7.38], [1.93, 10.01, 7.38], [0.01, 6.79, 8.6], [1.93, 5.45, 8.6], [1.93, 9.51, 10.49], [0.01, 8.15, 10.5], [0.0, 6.79, 12.41], [1.92, 5.44, 12.41], [1.92, 9.5, 14.32], [0.0, 8.15, 14.32], [0.0, 6.79, 16.24], [1.92, 5.43, 16.24], [1.92, 9.5, 18.16], [0.0, 8.15, 18.16], [0.0, 6.79, 20.08], [1.92, 5.43, 20.08], [1.92, 9.5, 22.0], [0.0, 8.15, 22.0], [0.0, 6.79, 23.92], [1.92, 5.43, 23.92], [1.9, 9.51, 25.84], [7.68, 8.12, 25.85], [0.01, 6.75, 27.78], [1.92, 5.38, 27.83], [1.96, 9.7, 29.69], [0.08, 8.24, 29.59], [0.01, 7.65, 7.38], [1.93, 4.58, 7.38], [3.85, 1.35, 8.6], [5.77, 0.02, 8.6], [5.77, 4.08, 10.49], [3.85, 2.72, 10.5], [3.84, 1.36, 12.41], [5.76, 0.0, 12.41], [5.76, 4.07, 14.32], [3.84, 2.72, 14.32], [3.84, 1.36, 16.24], [5.76, 0.0, 16.24], [5.76, 4.07, 18.16], [3.84, 2.72, 18.16], [3.84, 1.36, 20.08], [5.76, 0.0, 20.08], [5.76, 4.07, 22.0], [3.84, 2.72, 22.0], [3.84, 1.36, 23.92], [5.76, 0.0, 23.92], [5.77, 4.08, 25.84], [3.85, 2.72, 25.82], [3.86, 1.32, 27.68], [5.79, 10.84, 27.78], [5.57, 3.97, 29.64], [3.83, 2.41, 29.71], [3.85, 2.22, 7.38], [5.77, 10.01, 7.38], [3.85, 6.79, 8.6], [5.77, 5.45, 8.6], [5.77, 9.51, 10.49], [3.85, 8.15, 10.5], [3.84, 6.79, 12.41], [5.76, 5.44, 12.41], [5.76, 9.5, 14.32], [3.84, 8.15, 14.32], [3.84, 6.79, 16.24], [5.76, 5.43, 16.24], [5.76, 9.5, 18.16], [3.84, 8.15, 18.16], [3.84, 6.79, 20.08], [5.76, 5.43, 20.08], [5.76, 9.5, 22.0], [3.84, 8.15, 22.0], [3.84, 6.79, 23.92], [5.76, 5.43, 23.92], [5.77, 9.5, 25.85], [3.83, 8.16, 25.83], [3.83, 6.74, 27.72], [5.75, 5.42, 27.78], [5.81, 9.59, 29.79], [3.87, 8.49, 29.22], [3.85, 7.65, 7.38], [5.77, 4.58, 7.38], [6.57, 3.36, 48.62], [2.81, 1.2, 48.53], [3.28, 9.18, 47.4], [1.7, 4.49, 47.96], [1.81, 7.01, 47.23], [4.0, 3.38, 47.71], [3.74, 0.08, 47.46], [7.65, 4.19, 47.45], [0.15, 1.14, 48.19], [5.68, 8.13, 47.02], [5.58, 0.14, 47.54], [7.04, 5.8, 46.86], [7.65, 2.92, 46.09], [3.37, 0.75, 45.8], [0.38, 8.59, 45.86], [3.92, 6.65, 45.8], [4.2, 3.8, 44.9], [5.58, 9.35, 44.64], [5.72, 1.34, 44.64], [2.98, 9.34, 44.51], [3.54, 5.46, 44.48], [7.34, 9.17, 44.31], [6.89, 5.36, 44.27], [1.84, 2.38, 44.27], [1.76, 5.38, 44.26], [0.43, 10.78, 43.9], [0.04, 7.96, 42.99], [4.33, 5.96, 42.9], [7.04, 2.99, 42.91], [3.63, 0.98, 42.82], [3.25, 9.08, 41.84], [1.95, 3.65, 41.62], [1.82, 6.54, 41.53], [4.49, 3.6, 41.51], [4.01, 10.7, 41.46], [0.17, 3.49, 41.35], [0.64, 10.6, 41.29], [5.66, 7.65, 41.27], [5.79, 10.55, 41.19], [7.08, 5.1, 40.96], [7.48, 2.33, 40.0], [3.19, 0.33, 39.9], [0.48, 8.24, 39.91], [3.89, 6.22, 39.82], [4.27, 3.46, 38.83], [5.58, 8.89, 38.62], [5.7, 0.92, 38.53], [3.04, 8.84, 38.51], [3.52, 5.08, 38.46], [7.35, 8.73, 38.35], [6.88, 4.98, 38.3], [1.86, 2.03, 38.27], [1.74, 4.93, 38.19], [0.44, 10.35, 37.97], [0.04, 7.58, 36.99], [4.33, 5.58, 36.9], [7.04, 2.62, 36.91], [3.63, 0.6, 36.82], [3.28, 8.69, 35.77], [1.94, 3.3, 35.65], [1.88, 6.21, 35.66], [4.47, 3.18, 35.59], [4.09, 10.33, 35.47], [0.17, 3.2, 35.37], [0.69, 10.27, 35.36], [5.7, 7.27, 35.35], [5.86, 10.18, 35.43], [7.21, 4.88, 35.07], [7.5, 2.22, 33.89], [3.43, 10.84, 33.83], [0.47, 7.66, 33.81], [3.64, 5.86, 33.44], [4.06, 3.08, 33.05], [5.56, 8.41, 32.97], [5.69, 0.88, 32.47], [3.08, 8.39, 32.57], [3.81, 4.6, 32.18], [7.26, 8.58, 32.52], [7.55, 5.14, 32.36], [1.87, 1.42, 32.31], [2.18, 4.61, 31.22], [0.22, 10.24, 32.75], [0.18, 7.44, 31.07], [5.31, 4.9, 31.07]], "relaxed_positions_A": [[0.01, 1.35, 8.6], [1.93, 0.02, 8.6], [1.93, 4.08, 10.49], [0.01, 2.72, 10.5], [0.0, 1.36, 12.41], [1.92, 0.0, 12.41], [1.92, 4.07, 14.32], [0.0, 2.72, 14.32], [0.0, 1.36, 16.24], [1.92, 0.0, 16.24], [1.92, 4.07, 18.16], [0.0, 2.72, 18.16], [0.0, 1.36, 20.08], [1.92, 0.0, 20.08], [1.92, 4.07, 22.0], [0.0, 2.72, 22.0], [0.0, 1.36, 23.92], [1.92, 0.0, 23.92], [1.92, 4.07, 25.86], [7.68, 2.71, 25.85], [7.65, 1.44, 27.84], [1.91, 0.08, 27.72], [1.97, 3.86, 29.68], [7.57, 2.67, 29.87], [0.01, 2.22, 7.38], [1.93, 10.01, 7.38], [0.01, 6.79, 8.6], [1.93, 5.45, 8.6], [1.93, 9.51, 10.49], [0.01, 8.15, 10.5], [0.0, 6.79, 12.41], [1.92, 5.44, 12.41], [1.92, 9.5, 14.32], [0.0, 8.15, 14.32], [0.0, 6.79, 16.24], [1.92, 5.43, 16.24], [1.92, 9.5, 18.16], [0.0, 8.15, 18.16], [0.0, 6.79, 20.08], [1.92, 5.43, 20.08], [1.92, 9.5, 22.0], [0.0, 8.15, 22.0], [0.0, 6.79, 23.92], [1.92, 5.43, 23.92], [1.89, 9.52, 25.85], [7.68, 8.12, 25.86], [0.02, 6.75, 27.78], [1.91, 5.37, 27.84], [1.97, 9.73, 29.73], [0.11, 8.26, 29.56], [0.01, 7.65, 7.38], [1.93, 4.58, 7.38], [3.85, 1.35, 8.6], [5.77, 0.02, 8.6], [5.77, 4.08, 10.49], [3.85, 2.72, 10.5], [3.84, 1.36, 12.41], [5.76, 0.0, 12.41], [5.76, 4.07, 14.32], [3.84, 2.72, 14.32], [3.84, 1.36, 16.24], [5.76, 0.0, 16.24], [5.76, 4.07, 18.16], [3.84, 2.72, 18.16], [3.84, 1.36, 20.08], [5.76, 0.0, 20.08], [5.76, 4.07, 22.0], [3.84, 2.72, 22.0], [3.84, 1.36, 23.92], [5.76, 0.0, 23.92], [5.77, 4.08, 25.85], [3.85, 2.73, 25.82], [3.86, 1.35, 27.69], [5.77, 10.88, 27.76], [5.58, 3.98, 29.64], [3.84, 2.41, 29.74], [3.85, 2.22, 7.38], [5.77, 10.01, 7.38], [3.85, 6.79, 8.6], [5.77, 5.45, 8.6], [5.77, 9.51, 10.49], [3.85, 8.15, 10.5], [3.84, 6.79, 12.41], [5.76, 5.44, 12.41], [5.76, 9.5, 14.32], [3.84, 8.15, 14.32], [3.84, 6.79, 16.24], [5.76, 5.43, 16.24], [5.76, 9.5, 18.16], [3.84, 8.15, 18.16], [3.84, 6.79, 20.08], [5.76, 5.43, 20.08], [5.76, 9.5, 22.0], [3.84, 8.15, 22.0], [3.84, 6.79, 23.92], [5.76, 5.43, 23.92], [5.78, 9.51, 25.86], [3.83, 8.18, 25.85], [3.83, 6.72, 27.75], [5.76, 5.42, 27.79], [5.84, 9.6, 29.77], [3.89, 8.57, 29.11], [3.85, 7.65, 7.38], [5.77, 4.58, 7.38], [6.56, 3.35, 48.62], [2.8, 1.19, 48.52], [3.27, 9.17, 47.4], [1.69, 4.48, 47.96], [1.8, 7.0, 47.22], [3.99, 3.37, 47.71], [3.73, 0.07, 47.45], [7.64, 4.18, 47.44], [0.14, 1.13, 48.18], [5.67, 8.12, 47.01], [5.57, 0.13, 47.54], [7.03, 5.79, 46.85], [7.64, 2.91, 46.09], [3.36, 0.74, 45.8], [0.37, 8.58, 45.86], [3.91, 6.64, 45.8], [4.19, 3.79, 44.9], [5.57, 9.35, 44.64], [5.71, 1.34, 44.63], [2.97, 9.33, 44.5], [3.53, 5.45, 44.47], [7.33, 9.16, 44.3], [6.88, 5.35, 44.27], [1.83, 2.37, 44.27], [1.75, 5.37, 44.26], [0.42, 10.77, 43.89], [0.03, 7.95, 42.99], [4.32, 5.95, 42.89], [7.03, 2.98, 42.9], [3.62, 0.97, 42.81], [3.24, 9.07, 41.83], [1.94, 3.64, 41.61], [1.81, 6.54, 41.53], [4.48, 3.59, 41.5], [4.0, 10.69, 41.45], [0.16, 3.48, 41.34], [0.63, 10.59, 41.29], [5.65, 7.64, 41.27], [5.78, 10.54, 41.19], [7.07, 5.09, 40.96], [7.47, 2.32, 39.99], [3.18, 0.33, 39.89], [0.47, 8.23, 39.9], [3.88, 6.21, 39.82], [4.26, 3.45, 38.83], [5.57, 8.88, 38.61], [5.69, 0.92, 38.53], [3.03, 8.83, 38.5], [3.51, 5.07, 38.45], [7.34, 8.72, 38.35], [6.87, 4.98, 38.29], [1.85, 2.02, 38.27], [1.73, 4.92, 38.19], [0.43, 10.34, 37.96], [0.03, 7.57, 36.99], [4.32, 5.57, 36.9], [7.03, 2.61, 36.91], [3.62, 0.59, 36.82], [3.26, 8.67, 35.8], [1.93, 3.27, 35.65], [1.88, 6.21, 35.62], [4.44, 3.16, 35.56], [4.07, 10.3, 35.48], [0.16, 3.19, 35.36], [0.67, 10.23, 35.33], [5.7, 7.25, 35.33], [5.84, 10.12, 35.49], [7.22, 4.89, 35.09], [7.46, 2.22, 33.89], [3.42, 10.81, 33.84], [0.5, 7.7, 33.81], [3.66, 5.84, 33.45], [4.05, 3.07, 33.06], [5.57, 8.36, 32.98], [5.66, 0.9, 32.43], [3.1, 8.37, 32.56], [3.82, 4.6, 32.18], [7.26, 8.58, 32.5], [7.55, 5.16, 32.33], [1.86, 1.43, 32.3], [2.17, 4.63, 31.23], [0.17, 10.26, 32.77], [0.19, 7.45, 31.06], [5.32, 4.92, 31.08]], "largest_force_eV_per_A": 0.045}, "notes_on_the_results": {"warnings": ["Alone, the slab of Si has states deep in its gap, as a face that isn't fully reconstructed does. Its bare levels, the dipole and the work may therefore be far from a real surface's, and so may the line-up where the crystals hardly bond.", "Ba₂TiO₄'s bare levels, and so the dipole, are those of its partly filled plane, and may be far from a real surface's. So may the line-up, where the crystals hardly bond.", "Alone, the slab of Ba₂TiO₄ has rearranged, moving an atom of Ba by 1.4 Å. Its bare levels are that slab's, and the work is measured against it."]}, "run_times": ["structure search with the learned potential PET-MAD and D3 (188 atoms): 441 s on 16 vCPUs (Intel Xeon).", "r²SCAN+rVV10 potentials and edges of a bulk crystal in our DFT code, 2 runs (2 to 28 atoms): 5 to 15 s each on 16 vCPUs (AMD EPYC, Intel Xeon).", "HSE06 band edges of a bulk crystal in our DFT code (2 atoms): 6 s on 16 vCPUs (Intel Xeon).", "HSE06 band edges of a bulk crystal in our DFT code (28 atoms): 9 s on 60 vCPUs (AMD EPYC).", "r²SCAN+rVV10 relaxation of a slab in our DFT code, 3 runs (84 to 188 atoms): 85 to 772 s each on 16 vCPUs (AMD EPYC, Intel Xeon).", "r²SCAN+rVV10 single point of a slab in our DFT code, 3 runs (84 to 188 atoms): 29 to 308 s each on 16 vCPUs (AMD EPYC)."]}